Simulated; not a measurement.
{"series": "Thermal ALD from Ru(acac)3 and HCOOH", "what_changes": "the film or its face", "about": "These values are gathered from the members' own records, and the series may have further members that aren't given here. A pair of members is compared in the methods that have both. The methods disagree on it if two put it in opposite orders, each by more than any stated margin, and it's otherwise too close to tell if one is within that margin. Signs are counted likewise. A percentage is null where the mean size is within the margin. Agreement between methods doesn't show that they're right.", "quantities": [{"quantity": "the lowest temperature at which the film grows, limited or not, in K", "methods_and_checks": ["Our own mean-field simulations of thermal ALD on one face of the film, every 25 °C from 50 to 650 °C, with rate constants from plane-wave DFT: rev-vdW-DF2's structures and vibrations, and each functional's single points. Doses are 10 Pa of the precursor for 2 s and 100 Pa of each co-reactant for 10 s. optB88-vdW is close kin to rev-vdW-DF2, and RPBE has no dispersion, which can give a molecule a false barrier to landing. The model has only the film's own surface and buries free carbon only where a quantity says so, so it can miss the decomposition that ends a real window. It assumes that by-products never return, so that an uphill cycle can run, that a dose of Si or B limits itself, and that just one layer of a compound film can react in a cycle, and mixes freely. It also assumes that H and a co-reactant's own species don't crowd the precursor's, though in DFT's layers they do. Many windows rest on that, so a note gives rev-vdW-DF2's value with shared crowding where it differs. Each cycle has its own list of steps, whose choice can change a carbon-bearing precursor's growth hundreds of times, and decide whether there is any. A full layer can jam, since a step's products need their whole size in it, which can give a false lack of growth. Growth can be very sensitive to those sizes: making one residue 7% smaller cut one cycle's a hundredfold, and giving fragments that differ only in H their own sizes, in place of one, moved some onsets by over 200 K, in several functionals alike. Growth counts as the film's where it's near its composition, the precursor doesn't go on depositing with its residues, and no one foreign solid stays favoured, with over one atom a nm² of its foreign elements on the face, through all the doses (in unlimited growth, the precursor's) of the last cycle, or of most of the last ones where they swing. One usually is after some dose, so a real film may be impure. Growth doesn't count as self-limited where a longer dose of the precursor, or of a co-reactant with Al or Zn, was found to raise the deposit steeply, to several layers. All four functionals put every checked deposition from a halide, a carbonyl or RuO4 too far uphill, by about half of its enthalpy's mean size, so a lack of growth, or etching, may be false even where they agree. This model missed our pass mark against published processes (70% of each outcome right, and temperatures within 50 K, better than guessing their median and 75% in order). So did an earlier version, whose cases guided its changes. It ran at its own doses, on flat faces, and is fitted to no case, but wasn't built blind to any. Growth counted, self-limited or not, at any temperature that the paper tried, unless one foreign solid stayed favoured. The figures are rev-vdW-DF2's. Its new cases are too few for a pass. Of 6 processes that grew the metal, it grew it in 3, but all of those are just old cases with one more dose. In 6 that grew an oxide or a nitride, it grew no metal, but nothing else either. For 7 precursors, its temperatures of decomposition were a mean 219 K from the published ones (42% of the absolute temperature; +162 K with its sign), or 120 K (23%; +40 K) if their carbon can become graphite, against 85 K for guessing their median. Many of the published ones are only upper bounds, and one is disputed. On the old cases, which are no test of the changes, it grew the metal in 19 of the 24 that did (RPBE in 4, and rev-vdW-DF2 in 2 if every adsorbate crowds every other), and wrongly in 3 of the 11 that didn't. It was off by 78 K (16%; +58 K) in 18 lowest reported temperatures of growth, against 47 K for guessing, and by 267 K (50%; +255 K) in 8 of decomposition, or 126 K (24%; +37 K) with graphite, against 86 K. Temperatures outside 50 to 650 °C count as those ends, and without graphite 9 of the 15 precursors didn't decompose below 650 °C. Most of the processes that grew the metal burn the ligands of Ru, Rh or Ir, and none confirms the model's growth from a chloride, or of a silicide or an aluminide. The model also missed our pass mark on published processes for Co, Cu, Ni, Pt, W and four nitrides, with no silicide or aluminide among them. They were listed beforehand, but the model was then changed after runs on closely related cycles, and a few weren't calculated. In rev-vdW-DF2 it grew the metal in 13 of 15 that did (7 if every adsorbate crowds every other, and 4 in RPBE), though two of those were only a Cu precursor's own decomposition. The count stayed at 13 until more of nitrogen's steps were added, which made it 14, but that came after these results had been seen, so the gain is no test. It grew the metal in just 2 of 12 more that had been set aside as poorer tests. It grew a conducting nitride in 2 of 10 that did, and only from 450 °C. Of 28 that gave an oxide, another nitride or nothing, it wrongly grew the conductor in 11 (4 with that crowding), and nothing in 14. With O₂ or O₃ as the only co-reactant, all 12 processes of Co, Cu, Ni and W really gave oxides, but it gave the metal in 7. It was off by a mean 122 K (23% of the absolute temperature; +89 K with its sign) in 11 lowest reported temperatures of growth, most of all on the nitrides, against 79 K for guessing their median. In 11 temperatures of decomposition, many only bounds and none on Cu or Ni, it was off by 264 K (51%; +264 K), or 135 K (26%; +84 K) with graphite, against 66 K. Those figures count as 650 °C the 2 that didn't grow below that, and the 7 that didn't decompose (1 with graphite)."], "members": [{"member": "Ru(0001)", "note": "None up to 923 K in RPBE. With shared crowding, none. The cycles already deposit from 548 K in rev-vdW-DF2 (solid C), 548 K in r²SCAN+rVV10 (solid C) and 548 K in optB88-vdW (solid C), and only the favouring of that solid keeps this from counting. How much of it would form wasn't calculated. At 400 °C rev-vdW-DF2 favours solid C after Ru(acac)3, by 0.80 eV an atom. The model keeps such atoms on top, for another dose to remove, so a real film may be less pure, or that solid. The precursor's carbon has no sink in the model's main runs, so any that stays shuts the face, and limits the growth by assumption. A lack of deposition by the precursor alone, or a window's upper end, is therefore no sign that it's stable. In the other limit, if its carbon can also become graphite with no barrier, which may be too easy, the precursor alone first goes on depositing at 175 °C in rev-vdW-DF2. Only bare C atoms and chains become graphite, so any other fragments can jam the face, and delay that by over 100 K.", "rev-vdW-DF2": 648.0, "r²SCAN+rVV10": 673.0, "optB88-vdW": 623.0}, {"member": "Ru(10-11)", "note": "With shared crowding, none. The cycles already deposit from 548 K in rev-vdW-DF2 (solid C), 573 K in r²SCAN+rVV10 (solid C) and 548 K in optB88-vdW (solid C), and only the favouring of that solid keeps this from counting. How much of it would form wasn't calculated. At 375 °C rev-vdW-DF2 favours solid C after Ru(acac)3, by 0.58 eV an atom. The model keeps such atoms on top, for another dose to remove, so a real film may be less pure, or that solid. As the precursor lands, a ligand already lets go of much of its hold on the metal, so its binding includes that, and its first barriers aren't those of the whole molecule. Whether a search finds such a form is partly chance, and can make similar precursors' binding differ by over 2 eV. The precursor's carbon has no sink in the model's main runs, so any that stays shuts the face, and limits the growth by assumption. A lack of deposition by the precursor alone, or a window's upper end, is therefore no sign that it's stable. In the other limit, if its carbon can also become graphite with no barrier, which may be too easy, the precursor alone first goes on depositing at 175 °C in rev-vdW-DF2. Only bare C atoms and chains become graphite, so any other fragments can jam the face, and delay that by over 100 K.", "rev-vdW-DF2": 598.0, "r²SCAN+rVV10": 648.0, "optB88-vdW": 598.0, "RPBE": 698.0}, {"member": "Ru(10-15)", "note": "With shared crowding, 548 K. At 325 °C rev-vdW-DF2 favours solid C after Ru(acac)3, by 0.54 eV an atom. The model keeps such atoms on top, for another dose to remove, so a real film may be less pure, or that solid. In the model all sites are alike, and each fragment and top has the best place that was found, so on this face every site can act as the step's edge, and the terraces have no paths of their own. As the precursor lands, a ligand already lets go of much of its hold on the metal, so its binding includes that, and its first barriers aren't those of the whole molecule. Whether a search finds such a form is partly chance, and can make similar precursors' binding differ by over 2 eV. The precursor's carbon has no sink in the model's main runs, so any that stays shuts the face, and limits the growth by assumption. A lack of deposition by the precursor alone, or a window's upper end, is therefore no sign that it's stable. In the other limit, if its carbon can also become graphite with no barrier, which may be too easy, the precursor alone first goes on depositing at 250 °C in rev-vdW-DF2. Only bare C atoms and chains become graphite, so any other fragments can jam the face, and delay that by over 100 K.", "rev-vdW-DF2": 523.0, "r²SCAN+rVV10": 498.0, "optB88-vdW": 498.0, "RPBE": 448.0}], "agreement": {"margin": 25.0, "all methods but RPBE": {"on_each_member's_sign": {"agree": 3, "disagree": 0}, "on_each_pair's_order": {"agree": 2, "disagree": 0, "too_close_to_tell": 1}}, "all methods": {"on_each_member's_sign": {"agree": 3, "disagree": 0}, "on_each_pair's_order": {"agree": 2, "disagree": 0, "too_close_to_tell": 1}}, "r²SCAN+rVV10 against rev-vdW-DF2": {"on_each_member's_sign": {"agree": 3, "disagree": 0}, "on_each_pair's_order": {"agree": 2, "disagree": 0, "too_close_to_tell": 1}, "mean_difference": 16.7, "mean_absolute_difference_as_percent_of_the_mean_size": 5.7, "mean_absolute_difference_in_changes_between_members_as_percent_of_their_mean_size": 60.0}, "optB88-vdW against rev-vdW-DF2": {"on_each_member's_sign": {"agree": 3, "disagree": 0}, "on_each_pair's_order": {"agree": 2, "disagree": 0, "too_close_to_tell": 1}, "mean_difference": -16.7, "mean_absolute_difference_as_percent_of_the_mean_size": 2.8, "mean_absolute_difference_in_changes_between_members_as_percent_of_their_mean_size": 20.0}, "RPBE against rev-vdW-DF2": {"on_each_member's_sign": {"agree": 2, "disagree": 0}, "on_each_pair's_order": {"agree": 1, "disagree": 0}, "mean_difference": 12.5, "mean_absolute_difference_as_percent_of_the_mean_size": 15.6, "mean_absolute_difference_in_changes_between_members_as_percent_of_their_mean_size": 233.3}}}, {"quantity": "the lowest temperature at which one dose of the precursor by itself leaves a C atom a nm² in broken ligands, in K", "methods_and_checks": ["Our own mean-field simulations of thermal ALD on one face of the film, every 25 °C from 50 to 650 °C, with rate constants from plane-wave DFT: rev-vdW-DF2's structures and vibrations, and each functional's single points. Doses are 10 Pa of the precursor for 2 s and 100 Pa of each co-reactant for 10 s. optB88-vdW is close kin to rev-vdW-DF2, and RPBE has no dispersion, which can give a molecule a false barrier to landing. The model has only the film's own surface and buries free carbon only where a quantity says so, so it can miss the decomposition that ends a real window. It assumes that by-products never return, so that an uphill cycle can run, that a dose of Si or B limits itself, and that just one layer of a compound film can react in a cycle, and mixes freely. It also assumes that H and a co-reactant's own species don't crowd the precursor's, though in DFT's layers they do. Many windows rest on that, so a note gives rev-vdW-DF2's value with shared crowding where it differs. Each cycle has its own list of steps, whose choice can change a carbon-bearing precursor's growth hundreds of times, and decide whether there is any. A full layer can jam, since a step's products need their whole size in it, which can give a false lack of growth. Growth can be very sensitive to those sizes: making one residue 7% smaller cut one cycle's a hundredfold, and giving fragments that differ only in H their own sizes, in place of one, moved some onsets by over 200 K, in several functionals alike. Growth counts as the film's where it's near its composition, the precursor doesn't go on depositing with its residues, and no one foreign solid stays favoured, with over one atom a nm² of its foreign elements on the face, through all the doses (in unlimited growth, the precursor's) of the last cycle, or of most of the last ones where they swing. One usually is after some dose, so a real film may be impure. Growth doesn't count as self-limited where a longer dose of the precursor, or of a co-reactant with Al or Zn, was found to raise the deposit steeply, to several layers. All four functionals put every checked deposition from a halide, a carbonyl or RuO4 too far uphill, by about half of its enthalpy's mean size, so a lack of growth, or etching, may be false even where they agree. This model missed our pass mark against published processes (70% of each outcome right, and temperatures within 50 K, better than guessing their median and 75% in order). So did an earlier version, whose cases guided its changes. It ran at its own doses, on flat faces, and is fitted to no case, but wasn't built blind to any. Growth counted, self-limited or not, at any temperature that the paper tried, unless one foreign solid stayed favoured. The figures are rev-vdW-DF2's. Its new cases are too few for a pass. Of 6 processes that grew the metal, it grew it in 3, but all of those are just old cases with one more dose. In 6 that grew an oxide or a nitride, it grew no metal, but nothing else either. For 7 precursors, its temperatures of decomposition were a mean 219 K from the published ones (42% of the absolute temperature; +162 K with its sign), or 120 K (23%; +40 K) if their carbon can become graphite, against 85 K for guessing their median. Many of the published ones are only upper bounds, and one is disputed. On the old cases, which are no test of the changes, it grew the metal in 19 of the 24 that did (RPBE in 4, and rev-vdW-DF2 in 2 if every adsorbate crowds every other), and wrongly in 3 of the 11 that didn't. It was off by 78 K (16%; +58 K) in 18 lowest reported temperatures of growth, against 47 K for guessing, and by 267 K (50%; +255 K) in 8 of decomposition, or 126 K (24%; +37 K) with graphite, against 86 K. Temperatures outside 50 to 650 °C count as those ends, and without graphite 9 of the 15 precursors didn't decompose below 650 °C. Most of the processes that grew the metal burn the ligands of Ru, Rh or Ir, and none confirms the model's growth from a chloride, or of a silicide or an aluminide. The model also missed our pass mark on published processes for Co, Cu, Ni, Pt, W and four nitrides, with no silicide or aluminide among them. They were listed beforehand, but the model was then changed after runs on closely related cycles, and a few weren't calculated. In rev-vdW-DF2 it grew the metal in 13 of 15 that did (7 if every adsorbate crowds every other, and 4 in RPBE), though two of those were only a Cu precursor's own decomposition. The count stayed at 13 until more of nitrogen's steps were added, which made it 14, but that came after these results had been seen, so the gain is no test. It grew the metal in just 2 of 12 more that had been set aside as poorer tests. It grew a conducting nitride in 2 of 10 that did, and only from 450 °C. Of 28 that gave an oxide, another nitride or nothing, it wrongly grew the conductor in 11 (4 with that crowding), and nothing in 14. With O₂ or O₃ as the only co-reactant, all 12 processes of Co, Cu, Ni and W really gave oxides, but it gave the metal in 7. It was off by a mean 122 K (23% of the absolute temperature; +89 K with its sign) in 11 lowest reported temperatures of growth, most of all on the nitrides, against 79 K for guessing their median. In 11 temperatures of decomposition, many only bounds and none on Cu or Ni, it was off by 264 K (51%; +264 K), or 135 K (26%; +84 K) with graphite, against 66 K. Those figures count as 650 °C the 2 that didn't grow below that, and the 7 that didn't decompose (1 with graphite)."], "members": [{"member": "Ru(0001)", "note": "None up to 923 K in RPBE. Perhaps lower in rev-vdW-DF2, r²SCAN+rVV10 and optB88-vdW. The precursor's carbon has no sink in the model's main runs, so any that stays shuts the face, and limits the growth by assumption. A lack of deposition by the precursor alone, or a window's upper end, is therefore no sign that it's stable. In the other limit, if its carbon can also become graphite with no barrier, which may be too easy, the precursor alone first goes on depositing at 175 °C in rev-vdW-DF2. Only bare C atoms and chains become graphite, so any other fragments can jam the face, and delay that by over 100 K.", "rev-vdW-DF2": 323.0, "r²SCAN+rVV10": 323.0, "optB88-vdW": 323.0}, {"member": "Ru(10-11)", "note": "Perhaps lower in rev-vdW-DF2, r²SCAN+rVV10, optB88-vdW and RPBE. As the precursor lands, a ligand already lets go of much of its hold on the metal, so its binding includes that, and its first barriers aren't those of the whole molecule. Whether a search finds such a form is partly chance, and can make similar precursors' binding differ by over 2 eV. The precursor's carbon has no sink in the model's main runs, so any that stays shuts the face, and limits the growth by assumption. A lack of deposition by the precursor alone, or a window's upper end, is therefore no sign that it's stable. In the other limit, if its carbon can also become graphite with no barrier, which may be too easy, the precursor alone first goes on depositing at 175 °C in rev-vdW-DF2. Only bare C atoms and chains become graphite, so any other fragments can jam the face, and delay that by over 100 K.", "rev-vdW-DF2": 323.0, "r²SCAN+rVV10": 323.0, "optB88-vdW": 323.0, "RPBE": 323.0}, {"member": "Ru(10-15)", "note": "Perhaps lower in rev-vdW-DF2, r²SCAN+rVV10, optB88-vdW and RPBE. In the model all sites are alike, and each fragment and top has the best place that was found, so on this face every site can act as the step's edge, and the terraces have no paths of their own. As the precursor lands, a ligand already lets go of much of its hold on the metal, so its binding includes that, and its first barriers aren't those of the whole molecule. Whether a search finds such a form is partly chance, and can make similar precursors' binding differ by over 2 eV. The precursor's carbon has no sink in the model's main runs, so any that stays shuts the face, and limits the growth by assumption. A lack of deposition by the precursor alone, or a window's upper end, is therefore no sign that it's stable. In the other limit, if its carbon can also become graphite with no barrier, which may be too easy, the precursor alone first goes on depositing at 250 °C in rev-vdW-DF2. Only bare C atoms and chains become graphite, so any other fragments can jam the face, and delay that by over 100 K.", "rev-vdW-DF2": 323.0, "r²SCAN+rVV10": 323.0, "optB88-vdW": 323.0, "RPBE": 323.0}], "agreement": {"margin": 25.0, "all methods but RPBE": {"on_each_member's_sign": {"agree": 3, "disagree": 0}, "on_each_pair's_order": {"agree": 0, "disagree": 0, "too_close_to_tell": 3}}, "all methods": {"on_each_member's_sign": {"agree": 3, "disagree": 0}, "on_each_pair's_order": {"agree": 0, "disagree": 0, "too_close_to_tell": 3}}, "r²SCAN+rVV10 against rev-vdW-DF2": {"on_each_member's_sign": {"agree": 3, "disagree": 0}, "on_each_pair's_order": {"agree": 0, "disagree": 0, "too_close_to_tell": 3}, "mean_difference": 0.0, "mean_absolute_difference_as_percent_of_the_mean_size": 0.0, "mean_absolute_difference_in_changes_between_members_as_percent_of_their_mean_size": null}, "optB88-vdW against rev-vdW-DF2": {"on_each_member's_sign": {"agree": 3, "disagree": 0}, "on_each_pair's_order": {"agree": 0, "disagree": 0, "too_close_to_tell": 3}, "mean_difference": 0.0, "mean_absolute_difference_as_percent_of_the_mean_size": 0.0, "mean_absolute_difference_in_changes_between_members_as_percent_of_their_mean_size": null}, "RPBE against rev-vdW-DF2": {"on_each_member's_sign": {"agree": 2, "disagree": 0}, "on_each_pair's_order": {"agree": 0, "disagree": 0, "too_close_to_tell": 1}, "mean_difference": 0.0, "mean_absolute_difference_as_percent_of_the_mean_size": 0.0, "mean_absolute_difference_in_changes_between_members_as_percent_of_their_mean_size": null}}}, {"quantity": "the lowest temperature at which the precursor by itself goes on depositing if its carbon can also become graphite with no barrier, in K", "methods_and_checks": ["Our own mean-field simulations of thermal ALD on one face of the film, every 25 °C from 50 to 650 °C, with rate constants from plane-wave DFT: rev-vdW-DF2's structures and vibrations, and each functional's single points. Doses are 10 Pa of the precursor for 2 s and 100 Pa of each co-reactant for 10 s. optB88-vdW is close kin to rev-vdW-DF2, and RPBE has no dispersion, which can give a molecule a false barrier to landing. The model has only the film's own surface and buries free carbon only where a quantity says so, so it can miss the decomposition that ends a real window. It assumes that by-products never return, so that an uphill cycle can run, that a dose of Si or B limits itself, and that just one layer of a compound film can react in a cycle, and mixes freely. It also assumes that H and a co-reactant's own species don't crowd the precursor's, though in DFT's layers they do. Many windows rest on that, so a note gives rev-vdW-DF2's value with shared crowding where it differs. Each cycle has its own list of steps, whose choice can change a carbon-bearing precursor's growth hundreds of times, and decide whether there is any. A full layer can jam, since a step's products need their whole size in it, which can give a false lack of growth. Growth can be very sensitive to those sizes: making one residue 7% smaller cut one cycle's a hundredfold, and giving fragments that differ only in H their own sizes, in place of one, moved some onsets by over 200 K, in several functionals alike. Growth counts as the film's where it's near its composition, the precursor doesn't go on depositing with its residues, and no one foreign solid stays favoured, with over one atom a nm² of its foreign elements on the face, through all the doses (in unlimited growth, the precursor's) of the last cycle, or of most of the last ones where they swing. One usually is after some dose, so a real film may be impure. Growth doesn't count as self-limited where a longer dose of the precursor, or of a co-reactant with Al or Zn, was found to raise the deposit steeply, to several layers. All four functionals put every checked deposition from a halide, a carbonyl or RuO4 too far uphill, by about half of its enthalpy's mean size, so a lack of growth, or etching, may be false even where they agree. This model missed our pass mark against published processes (70% of each outcome right, and temperatures within 50 K, better than guessing their median and 75% in order). So did an earlier version, whose cases guided its changes. It ran at its own doses, on flat faces, and is fitted to no case, but wasn't built blind to any. Growth counted, self-limited or not, at any temperature that the paper tried, unless one foreign solid stayed favoured. The figures are rev-vdW-DF2's. Its new cases are too few for a pass. Of 6 processes that grew the metal, it grew it in 3, but all of those are just old cases with one more dose. In 6 that grew an oxide or a nitride, it grew no metal, but nothing else either. For 7 precursors, its temperatures of decomposition were a mean 219 K from the published ones (42% of the absolute temperature; +162 K with its sign), or 120 K (23%; +40 K) if their carbon can become graphite, against 85 K for guessing their median. Many of the published ones are only upper bounds, and one is disputed. On the old cases, which are no test of the changes, it grew the metal in 19 of the 24 that did (RPBE in 4, and rev-vdW-DF2 in 2 if every adsorbate crowds every other), and wrongly in 3 of the 11 that didn't. It was off by 78 K (16%; +58 K) in 18 lowest reported temperatures of growth, against 47 K for guessing, and by 267 K (50%; +255 K) in 8 of decomposition, or 126 K (24%; +37 K) with graphite, against 86 K. Temperatures outside 50 to 650 °C count as those ends, and without graphite 9 of the 15 precursors didn't decompose below 650 °C. Most of the processes that grew the metal burn the ligands of Ru, Rh or Ir, and none confirms the model's growth from a chloride, or of a silicide or an aluminide. The model also missed our pass mark on published processes for Co, Cu, Ni, Pt, W and four nitrides, with no silicide or aluminide among them. They were listed beforehand, but the model was then changed after runs on closely related cycles, and a few weren't calculated. In rev-vdW-DF2 it grew the metal in 13 of 15 that did (7 if every adsorbate crowds every other, and 4 in RPBE), though two of those were only a Cu precursor's own decomposition. The count stayed at 13 until more of nitrogen's steps were added, which made it 14, but that came after these results had been seen, so the gain is no test. It grew the metal in just 2 of 12 more that had been set aside as poorer tests. It grew a conducting nitride in 2 of 10 that did, and only from 450 °C. Of 28 that gave an oxide, another nitride or nothing, it wrongly grew the conductor in 11 (4 with that crowding), and nothing in 14. With O₂ or O₃ as the only co-reactant, all 12 processes of Co, Cu, Ni and W really gave oxides, but it gave the metal in 7. It was off by a mean 122 K (23% of the absolute temperature; +89 K with its sign) in 11 lowest reported temperatures of growth, most of all on the nitrides, against 79 K for guessing their median. In 11 temperatures of decomposition, many only bounds and none on Cu or Ni, it was off by 264 K (51%; +264 K), or 135 K (26%; +84 K) with graphite, against 66 K. Those figures count as 650 °C the 2 that didn't grow below that, and the 7 that didn't decompose (1 with graphite)."], "members": [{"member": "Ru(0001)", "note": "No temperature can be given in RPBE. The precursor's carbon has no sink in the model's main runs, so any that stays shuts the face, and limits the growth by assumption. A lack of deposition by the precursor alone, or a window's upper end, is therefore no sign that it's stable. In the other limit, if its carbon can also become graphite with no barrier, which may be too easy, the precursor alone first goes on depositing at 175 °C in rev-vdW-DF2. Only bare C atoms and chains become graphite, so any other fragments can jam the face, and delay that by over 100 K.", "rev-vdW-DF2": 448.0, "r²SCAN+rVV10": 498.0, "optB88-vdW": 448.0}, {"member": "Ru(10-11)", "note": "No temperature can be given in RPBE. As the precursor lands, a ligand already lets go of much of its hold on the metal, so its binding includes that, and its first barriers aren't those of the whole molecule. Whether a search finds such a form is partly chance, and can make similar precursors' binding differ by over 2 eV. The precursor's carbon has no sink in the model's main runs, so any that stays shuts the face, and limits the growth by assumption. A lack of deposition by the precursor alone, or a window's upper end, is therefore no sign that it's stable. In the other limit, if its carbon can also become graphite with no barrier, which may be too easy, the precursor alone first goes on depositing at 175 °C in rev-vdW-DF2. Only bare C atoms and chains become graphite, so any other fragments can jam the face, and delay that by over 100 K.", "rev-vdW-DF2": 448.0, "r²SCAN+rVV10": 473.0, "optB88-vdW": 448.0}, {"member": "Ru(10-15)", "note": "No temperature can be given in RPBE. With shared crowding, 548 K. In the model all sites are alike, and each fragment and top has the best place that was found, so on this face every site can act as the step's edge, and the terraces have no paths of their own. As the precursor lands, a ligand already lets go of much of its hold on the metal, so its binding includes that, and its first barriers aren't those of the whole molecule. Whether a search finds such a form is partly chance, and can make similar precursors' binding differ by over 2 eV. The precursor's carbon has no sink in the model's main runs, so any that stays shuts the face, and limits the growth by assumption. A lack of deposition by the precursor alone, or a window's upper end, is therefore no sign that it's stable. In the other limit, if its carbon can also become graphite with no barrier, which may be too easy, the precursor alone first goes on depositing at 250 °C in rev-vdW-DF2. Only bare C atoms and chains become graphite, so any other fragments can jam the face, and delay that by over 100 K.", "rev-vdW-DF2": 523.0, "r²SCAN+rVV10": 548.0, "optB88-vdW": 523.0}], "agreement": {"margin": 25.0, "all methods": {"on_each_member's_sign": {"agree": 3, "disagree": 0}, "on_each_pair's_order": {"agree": 2, "disagree": 0, "too_close_to_tell": 1}}, "r²SCAN+rVV10 against rev-vdW-DF2": {"on_each_member's_sign": {"agree": 3, "disagree": 0}, "on_each_pair's_order": {"agree": 2, "disagree": 0, "too_close_to_tell": 1}, "mean_difference": 33.3, "mean_absolute_difference_as_percent_of_the_mean_size": 7.0, "mean_absolute_difference_in_changes_between_members_as_percent_of_their_mean_size": 33.3}, "optB88-vdW against rev-vdW-DF2": {"on_each_member's_sign": {"agree": 3, "disagree": 0}, "on_each_pair's_order": {"agree": 2, "disagree": 0, "too_close_to_tell": 1}, "mean_difference": 0.0, "mean_absolute_difference_as_percent_of_the_mean_size": 0.0, "mean_absolute_difference_in_changes_between_members_as_percent_of_their_mean_size": 0.0}}}, {"quantity": "the width of the film's window of self-limited growth up to 400 °C, in K (25 for each temperature in it)", "methods_and_checks": ["Our own mean-field simulations of thermal ALD on one face of the film, every 25 °C from 50 to 650 °C, with rate constants from plane-wave DFT: rev-vdW-DF2's structures and vibrations, and each functional's single points. Doses are 10 Pa of the precursor for 2 s and 100 Pa of each co-reactant for 10 s. optB88-vdW is close kin to rev-vdW-DF2, and RPBE has no dispersion, which can give a molecule a false barrier to landing. The model has only the film's own surface and buries free carbon only where a quantity says so, so it can miss the decomposition that ends a real window. It assumes that by-products never return, so that an uphill cycle can run, that a dose of Si or B limits itself, and that just one layer of a compound film can react in a cycle, and mixes freely. It also assumes that H and a co-reactant's own species don't crowd the precursor's, though in DFT's layers they do. Many windows rest on that, so a note gives rev-vdW-DF2's value with shared crowding where it differs. Each cycle has its own list of steps, whose choice can change a carbon-bearing precursor's growth hundreds of times, and decide whether there is any. A full layer can jam, since a step's products need their whole size in it, which can give a false lack of growth. Growth can be very sensitive to those sizes: making one residue 7% smaller cut one cycle's a hundredfold, and giving fragments that differ only in H their own sizes, in place of one, moved some onsets by over 200 K, in several functionals alike. Growth counts as the film's where it's near its composition, the precursor doesn't go on depositing with its residues, and no one foreign solid stays favoured, with over one atom a nm² of its foreign elements on the face, through all the doses (in unlimited growth, the precursor's) of the last cycle, or of most of the last ones where they swing. One usually is after some dose, so a real film may be impure. Growth doesn't count as self-limited where a longer dose of the precursor, or of a co-reactant with Al or Zn, was found to raise the deposit steeply, to several layers. All four functionals put every checked deposition from a halide, a carbonyl or RuO4 too far uphill, by about half of its enthalpy's mean size, so a lack of growth, or etching, may be false even where they agree. This model missed our pass mark against published processes (70% of each outcome right, and temperatures within 50 K, better than guessing their median and 75% in order). So did an earlier version, whose cases guided its changes. It ran at its own doses, on flat faces, and is fitted to no case, but wasn't built blind to any. Growth counted, self-limited or not, at any temperature that the paper tried, unless one foreign solid stayed favoured. The figures are rev-vdW-DF2's. Its new cases are too few for a pass. Of 6 processes that grew the metal, it grew it in 3, but all of those are just old cases with one more dose. In 6 that grew an oxide or a nitride, it grew no metal, but nothing else either. For 7 precursors, its temperatures of decomposition were a mean 219 K from the published ones (42% of the absolute temperature; +162 K with its sign), or 120 K (23%; +40 K) if their carbon can become graphite, against 85 K for guessing their median. Many of the published ones are only upper bounds, and one is disputed. On the old cases, which are no test of the changes, it grew the metal in 19 of the 24 that did (RPBE in 4, and rev-vdW-DF2 in 2 if every adsorbate crowds every other), and wrongly in 3 of the 11 that didn't. It was off by 78 K (16%; +58 K) in 18 lowest reported temperatures of growth, against 47 K for guessing, and by 267 K (50%; +255 K) in 8 of decomposition, or 126 K (24%; +37 K) with graphite, against 86 K. Temperatures outside 50 to 650 °C count as those ends, and without graphite 9 of the 15 precursors didn't decompose below 650 °C. Most of the processes that grew the metal burn the ligands of Ru, Rh or Ir, and none confirms the model's growth from a chloride, or of a silicide or an aluminide. The model also missed our pass mark on published processes for Co, Cu, Ni, Pt, W and four nitrides, with no silicide or aluminide among them. They were listed beforehand, but the model was then changed after runs on closely related cycles, and a few weren't calculated. In rev-vdW-DF2 it grew the metal in 13 of 15 that did (7 if every adsorbate crowds every other, and 4 in RPBE), though two of those were only a Cu precursor's own decomposition. The count stayed at 13 until more of nitrogen's steps were added, which made it 14, but that came after these results had been seen, so the gain is no test. It grew the metal in just 2 of 12 more that had been set aside as poorer tests. It grew a conducting nitride in 2 of 10 that did, and only from 450 °C. Of 28 that gave an oxide, another nitride or nothing, it wrongly grew the conductor in 11 (4 with that crowding), and nothing in 14. With O₂ or O₃ as the only co-reactant, all 12 processes of Co, Cu, Ni and W really gave oxides, but it gave the metal in 7. It was off by a mean 122 K (23% of the absolute temperature; +89 K with its sign) in 11 lowest reported temperatures of growth, most of all on the nitrides, against 79 K for guessing their median. In 11 temperatures of decomposition, many only bounds and none on Cu or Ni, it was off by 264 K (51%; +264 K), or 135 K (26%; +84 K) with graphite, against 66 K. Those figures count as 650 °C the 2 that didn't grow below that, and the 7 that didn't decompose (1 with graphite)."], "members": [{"member": "Ru(0001)", "note": "With shared crowding, 0 K. The precursor's own deposition leaves 0 K of rev-vdW-DF2's window if its carbon can also become graphite with no barrier. At 400 °C rev-vdW-DF2 favours solid C after Ru(acac)3, by 0.80 eV an atom. The model keeps such atoms on top, for another dose to remove, so a real film may be less pure, or that solid. The precursor's carbon has no sink in the model's main runs, so any that stays shuts the face, and limits the growth by assumption. A lack of deposition by the precursor alone, or a window's upper end, is therefore no sign that it's stable. In the other limit, if its carbon can also become graphite with no barrier, which may be too easy, the precursor alone first goes on depositing at 175 °C in rev-vdW-DF2. Only bare C atoms and chains become graphite, so any other fragments can jam the face, and delay that by over 100 K.", "rev-vdW-DF2": 50.0, "r²SCAN+rVV10": 25.0, "optB88-vdW": 75.0, "RPBE": 0.0}, {"member": "Ru(10-11)", "note": "With shared crowding, 0 K. The precursor's own deposition leaves 0 K of rev-vdW-DF2's window if its carbon can also become graphite with no barrier. At 375 °C rev-vdW-DF2 favours solid C after Ru(acac)3, by 0.58 eV an atom. The model keeps such atoms on top, for another dose to remove, so a real film may be less pure, or that solid. As the precursor lands, a ligand already lets go of much of its hold on the metal, so its binding includes that, and its first barriers aren't those of the whole molecule. Whether a search finds such a form is partly chance, and can make similar precursors' binding differ by over 2 eV. The precursor's carbon has no sink in the model's main runs, so any that stays shuts the face, and limits the growth by assumption. A lack of deposition by the precursor alone, or a window's upper end, is therefore no sign that it's stable. In the other limit, if its carbon can also become graphite with no barrier, which may be too easy, the precursor alone first goes on depositing at 175 °C in rev-vdW-DF2. Only bare C atoms and chains become graphite, so any other fragments can jam the face, and delay that by over 100 K.", "rev-vdW-DF2": 100.0, "r²SCAN+rVV10": 50.0, "optB88-vdW": 100.0, "RPBE": 0.0}, {"member": "Ru(10-15)", "note": "With shared crowding, 50 K. The precursor's own deposition leaves 0 K of rev-vdW-DF2's window if its carbon can also become graphite with no barrier. At 325 °C rev-vdW-DF2 favours solid C after Ru(acac)3, by 0.54 eV an atom. The model keeps such atoms on top, for another dose to remove, so a real film may be less pure, or that solid. In the model all sites are alike, and each fragment and top has the best place that was found, so on this face every site can act as the step's edge, and the terraces have no paths of their own. As the precursor lands, a ligand already lets go of much of its hold on the metal, so its binding includes that, and its first barriers aren't those of the whole molecule. Whether a search finds such a form is partly chance, and can make similar precursors' binding differ by over 2 eV. The precursor's carbon has no sink in the model's main runs, so any that stays shuts the face, and limits the growth by assumption. A lack of deposition by the precursor alone, or a window's upper end, is therefore no sign that it's stable. In the other limit, if its carbon can also become graphite with no barrier, which may be too easy, the precursor alone first goes on depositing at 250 °C in rev-vdW-DF2. Only bare C atoms and chains become graphite, so any other fragments can jam the face, and delay that by over 100 K.", "rev-vdW-DF2": 175.0, "r²SCAN+rVV10": 200.0, "optB88-vdW": 200.0, "RPBE": 250.0}], "agreement": {"margin": 25.0, "all methods but RPBE": {"on_each_member's_sign": {"agree": 2, "disagree": 0, "too_close_to_tell": 1}, "on_each_pair's_order": {"agree": 2, "disagree": 0, "too_close_to_tell": 1}}, "all methods": {"on_each_member's_sign": {"agree": 1, "disagree": 0, "too_close_to_tell": 2}, "on_each_pair's_order": {"agree": 2, "disagree": 0, "too_close_to_tell": 1}}, "r²SCAN+rVV10 against rev-vdW-DF2": {"on_each_member's_sign": {"agree": 2, "disagree": 0, "too_close_to_tell": 1}, "on_each_pair's_order": {"agree": 2, "disagree": 0, "too_close_to_tell": 1}, "mean_difference": -16.7, "mean_absolute_difference_as_percent_of_the_mean_size": 30.8, "mean_absolute_difference_in_changes_between_members_as_percent_of_their_mean_size": 60.0}, "optB88-vdW against rev-vdW-DF2": {"on_each_member's_sign": {"agree": 3, "disagree": 0}, "on_each_pair's_order": {"agree": 2, "disagree": 0, "too_close_to_tell": 1}, "mean_difference": 16.7, "mean_absolute_difference_as_percent_of_the_mean_size": 15.4, "mean_absolute_difference_in_changes_between_members_as_percent_of_their_mean_size": 20.0}, "RPBE against rev-vdW-DF2": {"on_each_member's_sign": {"agree": 1, "disagree": 0, "too_close_to_tell": 2}, "on_each_pair's_order": {"agree": 2, "disagree": 0, "too_close_to_tell": 1}, "mean_difference": -25.0, "mean_absolute_difference_as_percent_of_the_mean_size": 69.2, "mean_absolute_difference_in_changes_between_members_as_percent_of_their_mean_size": 140.0}}}]}